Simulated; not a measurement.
{"material": "R-3m RbTmO₂(10-14) on P4₂/mnm RuIn₃(100)", "family": "junctions of semiconductors and insulators", "design": {"substrate": "RuIn3", "film": "RbTmO2", "fit": 1}, "method": "One abrupt interface between two stoichiometric slabs in vacuum, at 0 K, with the film strained to the substrate. Indices are on the axes of each space group's standard setting. Each crystal was relaxed beforehand in r²SCAN+rVV10 in VASP. The learned potential PET-MAD ranked its faces and endings, and with D3 chose the arrangement, and but for magnetic metals and some other magnets set the film's thinning and inner displacements and each slab's far face, which DFT holds as they are. r²SCAN+rVV10 in our DFT code (PAW, 480 eV, dipole correction) relaxed up to 6 Å on each side of the interface, and the same atoms of each slab alone, for up to three pairs of endings. The values are those of the pair with the highest work of separation less the cost of its two cuts, which is the potential's less what the bare slabs gain in DFT. Band edges are those of the unstrained bulk crystals in HSE06, plus any spin–orbit shift from r²SCAN in VASP, lined up by the atoms' potentials in each slab's middle, and followed to the interface along any field there.", "check_against_measurements": {"summary": "The valence offsets were compared with published measurements on 103 pairs, whatever face was measured, and the conduction offsets on 40, many of them derived from measured gaps. They were 0.91 and 0.93 eV off (root mean square). Half of the valence offsets were within 0.38 eV, but 19 missed by over 1 eV, and the worst by 3.9 eV. Sorted afterwards, those with a face that is said to be made neutral by a partly filled plane, or with a warning of a field, did no better than predicting no change, and those with a gap of over 6 eV were about 1.2 eV off. The work and the dipole are unchecked. About a fifth of the library was added after this comparison: most of its magnets, ordered alloys and semimetals, every crystal of over 24 atoms, and those with Pr, Nd or a noble gas.", "properties": {"valence offset": {"bar": "missed, with a mean error in a change of 0.92 eV, against a bar of 0.35 and 1.76 for predicting no change", "least_change_taken_as_resolved": "0.95 eV"}, "conduction offset": {"bar": "missed, with a mean error in a change of 0.70 eV, against a bar of 0.35 and 1.42 for predicting no change", "least_change_taken_as_resolved": "0.95 eV"}}}, "known_limit": "Where our DFT code holds a lanthanide's 4f shell in the core, it uses pslibrary's PAW files with an added f projector. That projector was set by agreement with VASP, so a repeat in VASP isn't wholly independent.", "warnings": ["The 4f electrons of Tm are held in the core, as for a trivalent atom, by pslibrary's PAW files with an added f projector that was set by agreement with VASP.", "Nothing tests how far the two crystals would react in time, or whether this interface could be grown. Other faces, endings or oxygen contents can give very different values."], "caution": "Some of these results are doubtful; see the notes after them.", "substrate": {"formula": "RuIn3", "space_group": "P4_2/mnm", "lattice_lengths_A": [7.008, 7.008, 7.279], "face": "(100)", "cells_in_the_ending": 1, "outer_planes_before_relaxing": "In, RuIn₂ at 1.1 Å, RuIn₂ at 2.4 Å (the cut goes through a plane of In₂, and leaves it partly filled, with In)", "on_the_relaxed_bare_face": "each element's outermost atom lies at a depth of 0.0 Å for In and 1.1 Å for Ru", "hse06_gap_eV": 0.56, "r2scan_rvv10_gap_without_spin_orbit_coupling_eV": 0.38, "spin_orbit_coupling_included": true, "bare_ionisation_energy_eV": 4.48, "bare_electron_affinity_eV": 3.92}, "film": {"formula": "RbTmO2", "space_group": "R-3m", "lattice_lengths_A": [3.403, 3.403, 19.381], "face": "(10-14)", "cells_in_the_ending": 1, "outer_planes_before_relaxing": "RbTmO, O at 0.5 Å, RbTmO at 2.7 Å", "on_the_relaxed_bare_face": "each element's outermost atom lies at a depth of 0.0 Å for Rb, 0.3 Å for O and 0.6 Å for Tm", "note": "The lattice lengths are the unstrained crystal's, and the bare levels the strained film's.", "hse06_gap_eV": 5.12, "r2scan_rvv10_gap_without_spin_orbit_coupling_eV": 4.12, "spin_orbit_coupling_included": true, "bare_ionisation_energy_eV": 4.6, "bare_electron_affinity_eV": -0.52}, "fit": "2 cells of RbTmO₂(10-14) on 1 of RuIn₃(100), with [1-210] along [010], in 51.0 Å² and 120 atoms; the film is strained by +3.0% and −3.7% in the plane and +1.2% along its normal", "values": {"valence_offset_eV": -2.57, "conduction_offset_eV": 1.99, "work_of_separation_J_per_m2": 0.82, "shortest_distance_across_A": 2.17, "interface_dipole_eV": -2.45, "alignment": "straddling (type I), with the lower conduction edge in RuIn₃ and the higher valence edge in RuIn₃"}, "standard_errors": {}, "definitions": {"valence_offset_eV": "The film's valence edge less the substrate's.", "conduction_offset_eV": "The film's conduction edge less the substrate's.", "work_of_separation_J_per_m2": "The energy to part the interface into two relaxed slabs, with the film still strained.", "shortest_distance_across_A": "The shortest distance between an atom of the substrate and one of the film.", "interface_dipole_eV": "How far joining raises the film's levels against the substrate's, from where a common vacuum level puts them."}, "search": ["the learned potential PET-MAD, with D3's dispersion, relaxed 32 placings, and has a work of separation of 0.70 J/m² for this one", "RuIn₃ ends, before relaxing and in one cell of its face, in In, RuIn₂ at 1.1 Å, RuIn₂ at 2.4 Å (the cut goes through a plane of In₂, and leaves it partly filled, with In)", "RbTmO₂ ends, before relaxing and in one cell of its face, in RbTmO, O at 0.5 Å, RbTmO at 2.7 Å", "the potential has no spin, and was given Y in place of Tm"], "other_endings": [], "bonding": "shortest distance across 2.17 Å (O–In, the film's atom first); contacts within 1.17 times their covalent radii and 0.7 Å of both atoms' shortest: O–In 3.9 per nm² at 2.17–2.35 Å, Tm–Ru 2.0 per nm² at 3.28 Å, Rb–In 5.9 per nm² at 3.50–4.03 Å, Rb–Ru 2.0 per nm² at 4.00 Å", "structure": {"cell_A": [[7.008, 0.0, 0.0], [0.0, 7.279, 0.0], [0.0, 0.0, 60.48]], "symbols": "In In In Ru Ru In In In In In In Ru Ru In In In In In In Ru Ru In In In In In In Ru Ru In In In In In In Ru Ru In In In In In In Ru Ru In In In In In In Ru Ru In In In O Rb Tm O O Rb Tm O O Rb Tm O O Rb Tm O O Rb Tm O O Rb Tm O O Rb Tm O O Rb Tm O O Rb Tm O O Rb Tm O O Rb Tm O O Rb Tm O O Rb Tm O O Rb Tm O O Rb Tm O O Rb Tm O", "substrate_atoms": 56, "positions_from_the_learned_potential_A": [[6.76, 3.64, 7.62], [2.44, 1.85, 8.78], [2.44, 5.42, 8.78], [4.46, 3.64, 8.9], [1.14, 7.28, 10.18], [5.97, 5.62, 9.89], [5.97, 1.66, 9.9], [3.54, 7.28, 11.21], [3.5, 3.64, 11.23], [1.05, 1.76, 12.27], [1.06, 5.52, 12.26], [5.92, 0.0, 12.3], [2.41, 3.64, 13.6], [4.59, 5.36, 13.61], [4.59, 1.92, 13.61], [0.0, 3.64, 14.7], [0.0, 0.0, 14.7], [2.42, 1.92, 15.78], [2.42, 5.36, 15.78], [4.6, 3.64, 15.79], [1.09, 0.0, 17.11], [5.92, 5.56, 17.11], [5.92, 1.72, 17.11], [3.5, 0.0, 18.2], [3.5, 3.64, 18.2], [1.09, 1.72, 19.29], [1.09, 5.56, 19.29], [5.92, 0.0, 19.29], [2.41, 3.64, 20.61], [4.59, 5.36, 20.61], [4.59, 1.92, 20.61], [0.0, 3.64, 21.7], [0.0, 0.0, 21.7], [2.42, 1.92, 22.79], [2.42, 5.36, 22.79], [4.6, 3.64, 22.79], [1.09, 0.0, 24.12], [5.92, 5.56, 24.12], [5.92, 1.72, 24.12], [3.5, 0.0, 25.21], [3.5, 3.64, 25.21], [1.09, 1.72, 26.3], [1.09, 5.56, 26.3], [5.92, 0.0, 26.3], [2.46, 3.62, 27.58], [4.78, 5.24, 27.61], [4.53, 1.88, 27.71], [0.1, 3.59, 28.81], [6.89, 0.04, 28.7], [2.6, 2.02, 30.24], [2.4, 5.78, 29.14], [4.68, 3.71, 29.98], [1.09, 7.21, 30.96], [6.27, 5.35, 31.48], [6.1, 1.7, 31.06], [2.99, 5.27, 31.75], [1.05, 3.73, 52.49], [2.81, 5.97, 52.86], [2.8, 2.37, 52.18], [4.55, 0.83, 52.03], [2.8, 2.28, 50.02], [1.05, 4.52, 49.78], [1.05, 0.78, 49.73], [2.8, 6.65, 49.38], [1.05, 0.88, 47.41], [2.8, 3.02, 47.1], [2.8, 6.66, 47.1], [4.55, 5.16, 46.79], [2.8, 6.69, 44.86], [1.05, 1.55, 44.55], [1.05, 5.18, 44.55], [2.8, 3.68, 44.24], [1.05, 5.21, 42.31], [2.8, 0.07, 42.01], [2.8, 3.71, 42.0], [4.55, 2.21, 41.7], [2.8, 3.74, 39.76], [1.05, 5.88, 39.46], [1.05, 2.24, 39.46], [2.8, 0.73, 39.15], [1.05, 2.25, 37.16], [2.79, 4.41, 36.73], [2.78, 0.81, 36.84], [4.56, 6.59, 36.49], [2.81, 0.82, 34.58], [1.07, 2.96, 33.82], [1.03, 6.76, 34.1], [2.84, 5.22, 33.91], [4.55, 3.73, 52.49], [6.31, 5.97, 52.86], [6.3, 2.37, 52.18], [1.05, 0.83, 52.03], [6.3, 2.28, 50.02], [4.55, 4.52, 49.78], [4.55, 0.78, 49.73], [6.3, 6.65, 49.38], [4.55, 0.88, 47.41], [6.3, 3.02, 47.1], [6.3, 6.66, 47.1], [1.05, 5.16, 46.79], [6.3, 6.69, 44.86], [4.55, 1.55, 44.55], [4.55, 5.18, 44.55], [6.3, 3.68, 44.24], [4.55, 5.21, 42.31], [6.3, 0.07, 42.01], [6.3, 3.71, 42.0], [1.05, 2.21, 41.7], [6.3, 3.74, 39.76], [4.55, 5.88, 39.46], [4.55, 2.24, 39.46], [6.3, 0.73, 39.15], [4.55, 2.24, 37.16], [6.33, 4.39, 36.68], [6.33, 0.81, 36.85], [1.04, 6.62, 36.41], [6.29, 0.85, 34.59], [4.54, 2.95, 33.94], [4.57, 6.71, 34.34], [6.27, 5.27, 33.79]], "relaxed_positions_A": [[6.76, 3.64, 7.62], [2.44, 1.85, 8.78], [2.44, 5.42, 8.78], [4.46, 3.64, 8.9], [1.14, 7.28, 10.18], [5.97, 5.62, 9.89], [5.97, 1.66, 9.9], [3.54, 7.28, 11.21], [3.5, 3.64, 11.23], [1.05, 1.76, 12.27], [1.06, 5.52, 12.26], [5.92, 0.0, 12.3], [2.41, 3.64, 13.6], [4.59, 5.36, 13.61], [4.59, 1.92, 13.61], [0.0, 3.64, 14.7], [0.0, 0.0, 14.7], [2.42, 1.92, 15.78], [2.42, 5.36, 15.78], [4.6, 3.64, 15.79], [1.09, 0.0, 17.11], [5.92, 5.56, 17.11], [5.92, 1.72, 17.11], [3.5, 0.0, 18.2], [3.5, 3.64, 18.2], [1.09, 1.72, 19.29], [1.09, 5.56, 19.29], [5.92, 0.0, 19.29], [2.41, 3.64, 20.61], [4.59, 5.36, 20.61], [4.59, 1.92, 20.61], [0.0, 3.64, 21.7], [0.0, 0.0, 21.7], [2.42, 1.92, 22.79], [2.42, 5.36, 22.79], [4.6, 3.64, 22.79], [1.09, 0.0, 24.12], [5.92, 5.56, 24.12], [5.92, 1.72, 24.12], [3.5, 0.0, 25.21], [3.5, 3.64, 25.21], [1.09, 1.72, 26.3], [1.09, 5.56, 26.3], [5.92, 0.0, 26.3], [2.47, 3.64, 27.62], [4.78, 5.22, 27.6], [4.55, 1.9, 27.71], [0.11, 3.6, 28.81], [6.87, 0.01, 28.71], [2.58, 2.04, 30.16], [2.43, 5.79, 29.18], [4.68, 3.73, 30.01], [1.12, 7.22, 30.96], [6.27, 5.38, 31.52], [6.12, 1.71, 31.05], [2.97, 5.26, 31.79], [1.05, 3.69, 52.36], [2.81, 5.93, 52.73], [2.8, 2.33, 52.05], [4.55, 0.79, 51.9], [2.8, 2.24, 49.89], [1.05, 4.48, 49.65], [1.05, 0.74, 49.6], [2.8, 6.61, 49.25], [1.05, 0.84, 47.28], [2.8, 2.98, 46.97], [2.8, 6.62, 46.97], [4.55, 5.12, 46.66], [2.8, 6.65, 44.73], [1.05, 1.51, 44.42], [1.05, 5.15, 44.42], [2.8, 3.64, 44.12], [1.05, 5.18, 42.18], [2.8, 0.03, 41.88], [2.8, 3.67, 41.88], [4.55, 2.17, 41.57], [2.8, 3.7, 39.64], [1.05, 5.84, 39.33], [1.05, 2.2, 39.33], [2.8, 0.69, 39.02], [1.05, 2.19, 37.1], [2.79, 4.37, 36.69], [2.78, 0.79, 36.79], [4.56, 6.6, 36.47], [2.81, 0.77, 34.58], [1.07, 2.89, 33.8], [1.02, 6.71, 34.2], [2.84, 5.25, 33.96], [4.55, 3.69, 52.36], [6.31, 5.93, 52.73], [6.3, 2.33, 52.05], [1.05, 0.79, 51.9], [6.31, 2.24, 49.89], [4.56, 4.48, 49.65], [4.55, 0.74, 49.6], [6.3, 6.61, 49.25], [4.55, 0.84, 47.28], [6.3, 2.98, 46.97], [6.3, 6.62, 46.97], [1.05, 5.12, 46.66], [6.3, 6.65, 44.73], [4.55, 1.51, 44.42], [4.55, 5.15, 44.42], [6.31, 3.64, 44.12], [4.55, 5.18, 42.18], [6.3, 0.03, 41.88], [6.3, 3.67, 41.88], [1.05, 2.17, 41.57], [6.3, 3.7, 39.64], [4.55, 5.84, 39.33], [4.55, 2.2, 39.33], [6.31, 0.69, 39.02], [4.55, 2.19, 37.1], [6.32, 4.36, 36.65], [6.32, 0.79, 36.8], [1.04, 6.62, 36.41], [6.29, 0.79, 34.61], [4.54, 2.92, 33.93], [4.57, 6.69, 34.37], [6.27, 5.29, 33.87]], "largest_force_eV_per_A": 0.049}, "notes_on_the_results": {"warnings": ["The slab of RuIn₃ carries a field, by which its levels are put 0.21 eV lower at the interface than in its middle. The values are less sure for that.", "Alone, the slab of RuIn₃ has states deep in its gap, as a face that isn't fully reconstructed does. Its bare levels, the dipole and the work may therefore be far from a real surface's, and so may the line-up where the crystals hardly bond.", "In the slab of RbTmO₂, the elements' potentials have shifted from the bulk's by amounts that differ by 0.94 eV, and their mean places its edges.", "The joined cell has next to no gap in r²SCAN, so the offsets depend on how the states there are filled.", "The joined cell has rearranged, moving an atom of In in RuIn₃ by 1.8 Å, and another search could end elsewhere.", "Alone, the slab of RuIn₃ has rearranged, moving an atom of In by 3.6 Å. Its bare levels are that slab's, and the work is measured against it."]}, "run_times": ["structure search with the learned potential PET-MAD and D3 (120 atoms): 238 s on 16 vCPUs (AMD EPYC).", "r²SCAN+rVV10 potentials and edges of a bulk crystal in our DFT code, 2 runs (4 to 16 atoms): 5 to 7 s each on 16 vCPUs (AMD EPYC).", "HSE06 band edges of a bulk crystal in our DFT code (16 atoms): 5 s on 60 vCPUs (AMD EPYC).", "HSE06 band edges of a bulk crystal in our DFT code (4 atoms): 40 s on 16 vCPUs (AMD EPYC).", "r²SCAN+rVV10 relaxation of a slab in our DFT code, 3 runs (56 to 120 atoms): 75 to 619 s each on 16 vCPUs (AMD EPYC).", "r²SCAN+rVV10 single point of a slab in our DFT code, 3 runs (56 to 120 atoms): 52 to 422 s each on 16 vCPUs (AMD EPYC)."]}